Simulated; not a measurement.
{"material": "Pm-3m TiTc(100) on P-4m2 AlInAs₂(100) [zincblende (110)]", "family": "metals on semiconductors and insulators", "design": {"substrate": "AlInAs2", "film": "TiTc", "fit": 1}, "method": "One abrupt interface between two stoichiometric slabs in vacuum, at 0 K, with the film strained to the substrate. Indices are on the axes of each space group's standard setting. Each crystal was relaxed beforehand in r²SCAN+rVV10 in VASP. The learned potential PET-MAD ranked its faces and endings, and with D3 chose the arrangement, and but for magnetic metals and some other magnets set the film's thinning and inner displacements and each slab's far face, which DFT holds as they are. r²SCAN+rVV10 in our DFT code (PAW, 480 eV, dipole correction) relaxed up to 6 Å on each side of the interface, and the same atoms of each slab alone, for up to three pairs of endings. The values are those of the pair with the highest work of separation less the cost of its two cuts, which is the potential's less what the bare slabs gain in DFT. Band edges are those of the unstrained bulk crystals in HSE06, plus any spin–orbit shift from r²SCAN in VASP, lined up by the atoms' potentials in each slab's middle, and followed to the interface along any field there.", "check_against_measurements": {"summary": "The barriers were compared with published measurements on 249 pairs, whatever face was measured and with a pair's two barriers related by its measured gap, and were 0.45 eV off for electrons and 0.53 for holes (root mean square), with the largest misses on wide gaps. Their differences between two substrates under one metal beat predicting none, though for electrons only narrowly without the gaps of over 5 eV, but those between two metals on one substrate didn't: they were 0.44 eV off against 0.38, though 70% of those measured at 0.2 eV or more had the right sign. The works were compared with those of 62 pairs, mostly from liquid drops on ceramics or glass and then raised by 28% (the median by which the solid metals' calculated surface energies exceed their liquids' measured surface tensions), and were 0.76 J/m² too high on average, most of all on nitrides, SiC and diamond, and their differences were worse than predicting none (1.04 against 0.54 J/m²). The dipole is unchecked. Where two metals' barriers were calculated to differ by 0.65 eV or more, the measured difference was typically a third of that, so a ranking of metals is the calculation's, and may not hold in real contacts. The 25 electron barriers that were calculated at 0.6 eV or less, with 1.5 eV or more for holes, were 0.5 eV too low on average. About a fifth of the library was added after this comparison: most of its magnets, ordered alloys and semimetals, every crystal of over 24 atoms, and those with Pr, Nd or a noble gas. Eleven electron barriers with those metals, seven of them Cr's, were then 0.77 eV off, or 0.43 without Cr on BN, which was 2.2 eV too low. Three more were stopped unfinished.", "properties": {"electron barrier": {"bar": "missed, with an error in a change of substrate of 0.63 eV, against a bar of 0.40 and 1.31 for predicting no change", "least_change_taken_as_resolved": "0.65 eV"}, "hole barrier": {"bar": "missed, with an error in a change of substrate of 0.80 eV, against a bar of 0.40 and 1.71 for predicting no change", "least_change_taken_as_resolved": "0.8 eV"}}, "failed": {"a barrier's change between two metals on one substrate": "an error of 0.44 eV, against a bar of 0.40 and 0.38 for predicting no change", "work of separation": "an error in a change of 1.04 J/m², against a bar of 0.45 and 0.54 for predicting no change"}}, "known_limit": "Against measurements of liquid metals on crystals with a gap, this method's works of separation did worse than predicting no change. They are those of ideal, clean faces, and can be many times the measured ones, above all on diamond, SiC and nitrides.", "warnings": ["Under this face, AlInAs₂'s ordered cell has planes with unlike shares of In and Al, where a random alloy's are alike. So its bare levels and the values belong to this ordering and ending, and needn't be the alloy's.", "AlInAs₂ is a small ordered cell, which stands for a crystal whose mixed atoms are usually disordered. Its gap and band edges may differ from a random one's by a few tenths of an eV.", "Nothing tests how far the two crystals would react in time, or whether this interface could be grown. Other faces, endings or oxygen contents can give very different values."], "caution": "Some of these results are doubtful; see the notes after them.", "substrate": {"formula": "AlInAs2", "space_group": "P-4m2", "lattice_lengths_A": [4.14, 4.14, 5.898], "face": "(100)", "cells_in_the_ending": 1, "outer_planes_before_relaxing": "AlAs, InAs at 2.1 Å", "on_the_relaxed_bare_face": "each element's outermost atom lies at a depth of 0.0 Å for As, 0.8 Å for Al and 2.2 Å for In", "hse06_gap_eV": 1.4, "r2scan_rvv10_gap_without_spin_orbit_coupling_eV": 1.22, "spin_orbit_coupling_included": true, "bare_ionisation_energy_eV": 5.45, "bare_electron_affinity_eV": 4.05}, "film": {"formula": "TiTc", "space_group": "Pm-3m", "lattice_lengths_A": [3.088, 3.088, 3.088], "face": "(100)", "cells_in_the_ending": 1, "outer_planes_before_relaxing": "Tc, Ti at 1.5 Å", "on_the_relaxed_bare_face": "each element's outermost atom lies at a depth of 0.0 Å for Tc and 1.5 Å for Ti", "note": "The lattice lengths are the unstrained crystal's, and the bare levels the strained film's.", "bare_work_function_eV": 4.3}, "fit": "8 cells of TiTc(100) on 3 of AlInAs₂(100), with [010] along [001], in 73.3 Å² and 136 atoms; the film is strained by +0.5% and −4.5% in the plane and +1.6% along its normal", "values": {"electron_barrier_eV": 0.63, "hole_barrier_eV": 0.77, "work_of_separation_J_per_m2": 3.24, "shortest_distance_across_A": 2.46, "interface_dipole_eV": -0.38}, "standard_errors": {}, "definitions": {"electron_barrier_eV": "The substrate's conduction edge less the Fermi level.", "hole_barrier_eV": "The Fermi level less the substrate's valence edge.", "work_of_separation_J_per_m2": "The energy to part the interface into two relaxed slabs, with the film still strained.", "shortest_distance_across_A": "The shortest distance between an atom of the substrate and one of the film.", "interface_dipole_eV": "How far joining raises the film's levels against the substrate's, from where a common vacuum level puts them."}, "search": ["the learned potential PET-MAD, with D3's dispersion, relaxed 32 placings of 4 pairs of endings, and has a work of separation of 3.54 J/m² for this one", "AlInAs₂ ends, before relaxing and in one cell of its face, in AlAs, InAs at 2.1 Å", "TiTc ends, before relaxing and in one cell of its face, in Tc, Ti at 1.5 Å", "AlInAs₂'s indices are on its ordered cell's axes, and its (100) is the (110) face of its parent zincblende"], "other_endings": ["in the same DFT with AlInAs₂ ending in InAs, AlAs at 2.1 Å, which ranks 0.43 J/m² behind: electron barrier 0.55 eV, hole barrier 0.85 eV, dipole −0.18 eV and work of separation 2.82 J/m², with a bare ionisation energy of 5.33 eV for AlInAs₂ and Tc–As nearest across (its joined cell's furthest atom, of In, moved 1.24 Å; less sure, for a rearranged joined cell and the start of a reaction or of mixing)", "in the same DFT with TiTc ending in Ti, Tc at 1.5 Å, which ranks 1.23 J/m² behind: electron barrier 0.37 eV, hole barrier 1.03 eV, dipole −0.88 eV and work of separation 2.19 J/m², with a bare work function of 3.54 eV for TiTc and Ti–As nearest across (its joined cell's furthest atom, of Al, moved 1.44 Å; less sure, for a rearranged joined cell and the start of a reaction or of mixing)"], "bonding": "shortest distance across 2.46 Å (Tc–As, the film's atom first); contacts within 1.17 times their covalent radii and 0.7 Å of both atoms' shortest: Tc–As 16.4 per nm² at 2.46–2.58 Å, Tc–Al 16.4 per nm² at 2.50–2.64 Å, Ti–As 4.1 per nm² at 2.80–2.96 Å, Ti–Al 4.1 per nm² at 2.94–3.13 Å", "structure": {"cell_A": [[0.0, 5.898, 0.0], [-12.419, 0.0, 0.0], [0.0, 0.0, 50.4]], "symbols": "In As Al As In As Al As In As Al As In As Al As In As Al As In As Al As In As Al As In As Al As In As Al As In As Al As In As Al As In As Al As In As Al As In As Al As In As Al As In As Al As In As Al As In As Al As Ti Tc Ti Tc Ti Tc Ti Tc Ti Tc Ti Tc Ti Tc Ti Tc Ti Tc Ti Tc Ti Tc Ti Tc Ti Tc Ti Tc Ti Tc Ti Tc Ti Tc Ti Tc Ti Tc Ti Tc Ti Tc Ti Tc Ti Tc Ti Tc Ti Tc Ti Tc Ti Tc Ti Tc Ti Tc Ti Tc Ti Tc Ti Tc", "substrate_atoms": 72, "positions_from_the_learned_potential_A": [[-8.28, 5.46, 8.27], [-6.21, 4.08, 7.62], [-6.21, 2.95, 9.8], [-8.28, 1.6, 9.86], [-8.28, 5.88, 11.96], [-6.21, 4.27, 11.92], [-6.21, 2.95, 14.01], [-8.28, 1.6, 14.01], [-8.28, 0.0, 16.08], [-6.21, 4.3, 16.08], [-6.21, 2.95, 18.15], [-8.28, 1.6, 18.15], [-8.28, 0.0, 20.22], [-6.21, 4.3, 20.22], [-6.21, 2.95, 22.29], [-8.28, 1.6, 22.29], [-8.28, 0.0, 24.36], [-6.21, 4.3, 24.36], [-6.2, 2.92, 26.39], [-8.29, 1.67, 26.38], [-8.22, 0.03, 28.35], [-6.24, 4.21, 28.46], [-7.26, 3.98, 30.71], [-7.25, 1.14, 30.74], [-4.14, 5.46, 8.27], [-2.07, 4.08, 7.62], [-2.07, 2.95, 9.8], [-4.14, 1.6, 9.86], [-4.14, 5.88, 11.96], [-2.07, 4.27, 11.92], [-2.07, 2.95, 14.01], [-4.14, 1.6, 14.01], [-4.14, 0.0, 16.08], [-2.07, 4.3, 16.08], [-2.07, 2.95, 18.15], [-4.14, 1.6, 18.15], [-4.14, 0.0, 20.22], [-2.07, 4.3, 20.22], [-2.07, 2.95, 22.29], [-4.14, 1.6, 22.29], [-4.14, 0.0, 24.36], [-2.07, 4.3, 24.36], [-2.05, 2.92, 26.39], [-4.13, 1.58, 26.47], [-4.14, 5.76, 28.47], [-1.97, 4.33, 28.37], [-0.92, 3.94, 30.52], [-3.99, 1.14, 30.82], [-0.0, 5.46, 8.27], [-10.35, 4.08, 7.62], [-10.35, 2.95, 9.8], [-12.42, 1.6, 9.86], [-12.42, 5.88, 11.96], [-10.35, 4.27, 11.92], [-10.35, 2.95, 14.01], [0.0, 1.6, 14.01], [0.0, 0.0, 16.08], [-10.35, 4.3, 16.08], [-10.35, 2.95, 18.15], [0.0, 1.6, 18.15], [0.0, 0.0, 20.22], [-10.35, 4.3, 20.22], [-10.35, 2.95, 22.29], [0.0, 1.6, 22.29], [0.0, 0.0, 24.36], [-10.35, 4.3, 24.36], [-10.4, 2.94, 26.37], [-0.01, 1.58, 26.52], [-12.35, 0.21, 28.8], [-10.36, 4.44, 28.23], [-10.42, 3.97, 30.62], [-10.43, 1.19, 30.73], [-4.18, 4.06, 42.78], [-2.63, 5.54, 41.45], [-4.18, 4.06, 39.82], [-2.63, 5.54, 38.29], [-4.19, 4.06, 36.75], [-2.62, 5.54, 35.17], [-4.22, 4.06, 33.72], [-2.65, 5.26, 32.05], [-1.07, 4.06, 42.78], [-11.94, 5.54, 41.45], [-1.08, 4.06, 39.82], [-11.95, 5.54, 38.29], [-1.08, 4.06, 36.75], [-11.94, 5.54, 35.16], [-1.01, 4.07, 33.71], [-12.04, 5.61, 31.94], [-10.39, 4.06, 42.78], [-8.84, 5.54, 41.45], [-10.39, 4.06, 39.82], [-8.84, 5.54, 38.29], [-10.39, 4.06, 36.72], [-8.85, 5.53, 35.15], [-10.42, 4.07, 33.56], [-8.85, 5.55, 31.99], [-7.28, 4.06, 42.78], [-5.73, 5.54, 41.45], [-7.29, 4.06, 39.82], [-5.74, 5.54, 38.29], [-7.3, 4.06, 36.73], [-5.75, 5.54, 35.17], [-7.3, 4.06, 33.61], [-5.67, 5.52, 32.04], [-4.18, 1.11, 42.78], [-2.63, 2.59, 41.45], [-4.18, 1.11, 39.82], [-2.63, 2.59, 38.29], [-4.18, 1.11, 36.73], [-2.62, 2.58, 35.17], [-4.19, 1.1, 33.63], [-2.66, 2.84, 32.07], [-1.07, 1.11, 42.78], [-11.94, 2.59, 41.45], [-1.08, 1.11, 39.82], [-11.95, 2.59, 38.29], [-1.08, 1.11, 36.72], [-11.94, 2.58, 35.16], [-1.11, 1.1, 33.57], [-12.01, 2.53, 32.09], [-10.39, 1.11, 42.78], [-8.84, 2.59, 41.45], [-10.39, 1.11, 39.82], [-8.84, 2.59, 38.29], [-10.39, 1.11, 36.72], [-8.84, 2.59, 35.15], [-10.39, 1.1, 33.61], [-8.83, 2.57, 32.07], [-7.28, 1.11, 42.78], [-5.73, 2.59, 41.45], [-7.29, 1.11, 39.82], [-5.74, 2.59, 38.29], [-7.29, 1.11, 36.72], [-5.75, 2.58, 35.17], [-7.28, 1.1, 33.59], [-5.64, 2.57, 32.07]], "relaxed_positions_A": [[-8.28, 5.46, 8.27], [-6.21, 4.08, 7.62], [-6.21, 2.95, 9.8], [-8.28, 1.6, 9.86], [-8.28, 5.88, 11.96], [-6.21, 4.27, 11.92], [-6.21, 2.95, 14.01], [-8.28, 1.6, 14.01], [-8.28, 0.0, 16.08], [-6.21, 4.3, 16.08], [-6.21, 2.95, 18.15], [-8.28, 1.6, 18.15], [-8.28, 0.0, 20.22], [-6.21, 4.3, 20.22], [-6.21, 2.95, 22.29], [-8.28, 1.6, 22.29], [-8.28, 0.0, 24.36], [-6.21, 4.3, 24.36], [-6.2, 2.93, 26.39], [-8.3, 1.67, 26.36], [-8.25, 0.07, 28.38], [-6.25, 4.23, 28.46], [-7.23, 3.94, 30.72], [-7.19, 1.09, 30.77], [-4.14, 5.46, 8.27], [-2.07, 4.08, 7.62], [-2.07, 2.95, 9.8], [-4.14, 1.6, 9.86], [-4.14, 5.88, 11.96], [-2.07, 4.27, 11.92], [-2.07, 2.95, 14.01], [-4.14, 1.6, 14.01], [-4.14, 0.0, 16.08], [-2.07, 4.3, 16.08], [-2.07, 2.95, 18.15], [-4.14, 1.6, 18.15], [-4.14, 0.0, 20.22], [-2.07, 4.3, 20.22], [-2.07, 2.95, 22.29], [-4.14, 1.6, 22.29], [-4.14, 0.0, 24.36], [-2.07, 4.3, 24.36], [-2.04, 2.93, 26.41], [-4.13, 1.58, 26.47], [-4.17, 5.81, 28.5], [-2.02, 4.31, 28.43], [-0.92, 3.91, 30.58], [-3.94, 1.07, 30.88], [-0.0, 5.46, 8.27], [-10.35, 4.08, 7.62], [-10.35, 2.95, 9.8], [-12.42, 1.6, 9.86], [-12.42, 5.88, 11.96], [-10.35, 4.27, 11.92], [-10.35, 2.95, 14.01], [0.0, 1.6, 14.01], [0.0, 0.0, 16.08], [-10.35, 4.3, 16.08], [-10.35, 2.95, 18.15], [0.0, 1.6, 18.15], [0.0, 0.0, 20.22], [-10.35, 4.3, 20.22], [-10.35, 2.95, 22.29], [0.0, 1.6, 22.29], [0.0, 0.0, 24.36], [-10.35, 4.3, 24.36], [-10.4, 2.94, 26.38], [-0.01, 1.56, 26.52], [-12.37, 0.16, 28.78], [-10.35, 4.4, 28.27], [-10.44, 3.93, 30.67], [-10.36, 1.13, 30.69], [-4.13, 4.01, 42.83], [-2.58, 5.48, 41.49], [-4.14, 4.01, 39.87], [-2.59, 5.48, 38.34], [-4.15, 4.0, 36.79], [-2.58, 5.47, 35.21], [-4.15, 4.0, 33.76], [-2.58, 5.26, 32.11], [-1.03, 4.01, 42.83], [-11.9, 5.48, 41.49], [-1.03, 4.01, 39.87], [-11.9, 5.48, 38.34], [-1.02, 4.0, 36.78], [-11.9, 5.49, 35.19], [-0.98, 4.01, 33.71], [-12.02, 5.6, 31.97], [-10.34, 4.01, 42.83], [-8.79, 5.48, 41.49], [-10.35, 4.01, 39.87], [-8.8, 5.48, 38.34], [-10.35, 4.0, 36.75], [-8.8, 5.48, 35.19], [-10.38, 4.02, 33.61], [-8.83, 5.5, 32.01], [-7.24, 4.01, 42.83], [-5.69, 5.48, 41.49], [-7.24, 4.01, 39.87], [-5.69, 5.48, 38.34], [-7.25, 4.0, 36.76], [-5.7, 5.48, 35.2], [-7.26, 4.0, 33.67], [-5.64, 5.44, 32.08], [-4.13, 1.06, 42.83], [-2.58, 2.53, 41.49], [-4.14, 1.06, 39.87], [-2.59, 2.53, 38.34], [-4.14, 1.05, 36.76], [-2.58, 2.53, 35.21], [-4.14, 1.05, 33.67], [-2.61, 2.74, 32.12], [-1.03, 1.06, 42.83], [-11.9, 2.53, 41.49], [-1.03, 1.06, 39.87], [-11.9, 2.53, 38.34], [-1.04, 1.05, 36.76], [-11.9, 2.52, 35.19], [-1.08, 1.05, 33.65], [-12.0, 2.42, 32.08], [-10.34, 1.06, 42.83], [-8.79, 2.53, 41.49], [-10.35, 1.06, 39.87], [-8.8, 2.53, 38.34], [-10.35, 1.06, 36.75], [-8.8, 2.53, 35.2], [-10.34, 1.05, 33.64], [-8.79, 2.52, 32.1], [-7.24, 1.06, 42.83], [-5.69, 2.53, 41.49], [-7.24, 1.06, 39.87], [-5.69, 2.53, 38.34], [-7.25, 1.05, 36.75], [-5.7, 2.52, 35.21], [-7.23, 1.04, 33.61], [-5.6, 2.55, 32.08]], "largest_force_eV_per_A": 0.068}, "notes_on_the_results": {"warnings": ["The joined cell has rearranged, moving an atom of As in AlInAs₂ by 2.1 Å, and another search could end elsewhere.", "The crystals have begun to react or mix, and the values include that. These atoms have lost at least half of their shortest bonds to their own crystal, and are bonded to the other: 1 Al of AlInAs₂ (from As to Tc) and 1 As of AlInAs₂ (from Al to Tc)."]}, "run_times": ["structure search with the learned potential PET-MAD and D3 (136 atoms): 296 s on 16 vCPUs (AMD EPYC).", "r²SCAN+rVV10 potentials and edges of a bulk crystal in our DFT code (4 atoms): 4 s on 16 vCPUs (AMD EPYC).", "HSE06 band edges of a bulk crystal in our DFT code (4 atoms): 7 s on 16 vCPUs (AMD EPYC).", "r²SCAN+rVV10 relaxation of a slab in our DFT code, 7 runs (64 to 136 atoms): 69 to 3,292 s each on 16 vCPUs (AMD EPYC).", "r²SCAN+rVV10 single point of a slab in our DFT code, 3 runs (136 atoms): 278 to 358 s each on 60 vCPUs (AMD EPYC, Intel Xeon).", "r²SCAN+rVV10 single point of a slab in our DFT code, 4 runs (64 to 72 atoms): 47 to 189 s each on 16 vCPUs (AMD EPYC)."]}